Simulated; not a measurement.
{"formula": "La2CS", "space_group": "R-3m", "property": "Bader charges", "method": {"name": "r²SCAN, with Bader's analysis of the density", "program": "our DFT code", "known_error": "In our tests on over 100 crystals, our DFT code's and VASP's mean charges of an element differed by 0.01 e in the median, and by about 0.3 e at most, in perchlorates, where our DFT code's match a calculation with all the electrons."}, "notes": ["A Bader charge is not an oxidation state: in a salt it's usually smaller, and in an alloy it also counts how the atoms share the space.", "Our own script averages the atoms' charges, and gives any maximum of the density on a bond between two like atoms of a non-metal or metalloid to those atoms.", "Electrons between the atoms, as in an electride, count as an atom's unless the density has a maximum there."], "caution": "The crystal's structure or ground state is in some doubt; see the notes after the results.", "structure": {"cell": {"a": 4, "c": 20.478}, "sites": [["La", "6c", 0, 0, 0.2615], ["C", "3a", 0, 0, 0], ["S", "3b", 0, 0, 0.5]], "relaxed_in": "r²SCAN", "starting_structure": "a guess, made by putting other elements into a known structure and scaling its cell"}, "values": {"mean_charges_e": {"La": 1.72, "C": -2.04, "S": -1.39}, "mean_basin_volumes_Å3": {"La": 21.8, "C": 22.1, "S": 29.0}}, "ground_state": {"method": "r²SCAN", "program": "our DFT code", "energy_above_hull_meV_per_atom": 70, "magnetic_order": "none"}, "notes_on_the_results": {"notes": ["The remaining notes are on the crystal's structure and ground state.", "The ground state's bands, in r²SCAN, touch or overlap only slightly, and that functional can close a real gap."]}, "run_times": {"this_property": ["Our DFT code, r²SCAN single point with Bader charges (4 atoms, 2,704 k-points): 20 s on 4 vCPUs (AMD EPYC)."]}}